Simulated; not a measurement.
{"formula": "MnMo6Te6", "space_group": "C2/m", "property": "plasma frequency and Fermi velocity", "method": {"name": "r²SCAN+rVV10", "program": "The DFT code and BoltzTraP2 26.3.1", "known_error": "In our tests on 28 metals, its plasma frequencies missed the measured ones by 13% in the median and were mostly too high, most of all in the magnets Fe and FeSn, at 1.7 and 2.6 times the measured."}, "notes": ["BoltzTraP2 interpolated the bands from 3740 irreducible k-points. The sums over the Fermi surface are at 300 K, without spin–orbit coupling. The plasma frequency is Drude's, unscreened. All electrons are taken to have one mean free path λ, which isn't calculated. Correlations that make electrons heavier are left out.", "These are the figures of the magnetic order that is given, and can change much with that order.", "The remaining notes are on the crystal's structure and ground state.", "r²SCAN+rVV10 can give a metal moments that are too large, or that the real one lacks, and can choose the wrong order."], "caution": "Some of these results are doubtful; see the notes after them.", "structure": {"cell": {"a": 17.84, "b": 4.551, "c": 9.327, "beta": 121.22}, "sites": [["Mn", "2a", 0, 0, 0], ["Mo", "4i", 0.1512, 0, 0.9283], ["Mo", "4i", 0.2874, 0, 0.8848], ["Mo", "4i", 0.3124, 0, 0.1888], ["Te", "4i", 0.1194, 0, 0.6003], ["Te", "4i", 0.1753, 0, 0.2586], ["Te", "4i", 0.4657, 0, 0.1725]], "relaxed_in": "r²SCAN+rVV10", "starting_structure": "a guess, made by putting other elements into another crystal's structure, and relaxing or resizing it with learned potentials"}, "values": {"plasma_frequency_eV": 1.73, "rms_fermi_velocity_1e5_m_per_s": 4.91, "resistivity_times_mean_free_path_1e-16_ohm_m2": 88.6, "lowest_plasma_frequency_eV": 0.36, "highest_plasma_frequency_eV": 2.87, "resistivity_times_mean_free_path_along_best_axis_1e-16_ohm_m2": 34.3, "resistivity_times_mean_free_path_along_worst_axis_1e-16_ohm_m2": null, "spin_polarisation_of_current_percent": -24}, "ground_state": {"method": "r²SCAN+rVV10", "program": "dft", "energy_above_hull_meV_per_atom": 0, "magnetic_order": "ferromagnetic", "kind_of_order_is_decided_in_this_method": false}, "notes_on_the_results": {"notes": ["The plasma frequency is 2.87 eV along b, 0.76 along a and 0.36 normal to the ab plane, with a root mean square of 1.73.", "The resistivity times λ is 34.3 × 10⁻¹⁶ Ω m² along b, 247 along a and 1400 normal to the ab plane, with a harmonic mean of 88.6. A product of over 999 isn't given as a value, since it is only rough, and the k-mesh's noise can make it far too low.", "The mean plasma frequency is 1.06 eV for the majority spin and 1.36 eV for the minority spin, which add in squares. In these sums the two spins have 0.03 and 0.09 states per eV and atom, with root-mean-square velocities of 6.23 and 4.43 × 10⁵ m/s. With one relaxation time, the current's spin polarisation is 24%, in favour of the minority spin.", "Its free electrons move almost only along one direction. Such a metal often opens a gap by a Peierls distortion, which needs a larger cell or less symmetry than the relaxation allows.", "The remaining notes are on the crystal's structure and ground state.", "The magnetic order is undecided, since the lowest states are too close to rank with confidence."]}, "run_times": {"this_property": ["r²SCAN+rVV10 single point with band energies, 17 runs (13 atoms, 288 k-points, spin-polarised): from 45 s (bands at 64 k-points) to 2.1 min (bands at 491 k-points) on 16 vCPUs, summing to 24 min.", "BoltzTraP2, band interpolation and Boltzmann transport, 4 runs (13 atoms, 7 bands): from 2 s (64 irreducible k-points) to 12 s (1,472 irreducible k-points) on 4 vCPUs (AMD EPYC), summing to 20 s.", "BoltzTraP2, band interpolation and Boltzmann transport (13 atoms, 7 bands, 3,740 irreducible k-points): 51 s on 32 vCPUs (AMD EPYC).", "Together these used 7.0 vCPU-hours."]}}